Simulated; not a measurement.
{"formula": "TiZnSb", "space_group": "P4/nmm", "property": "magnetic ground state among collinear orders", "method": {"name": "r²SCAN", "program": "dft", "known_error": "On metals with no moment on V to Ni or in an f shell in our tests, it told rightly whether a magnet has a net moment or is an antiferromagnet in 4 of 7, gave moments to 7 of 18 that have no magnetic order, and made weak magnets' moments several times too large. Its competing phases and elements may have used any of our builds. Put on one zero, their energies agreed within 0.13 meV per atom in nine of ten, but about one magnetic run in fifty ended in another state."}, "notes": ["The moments are spins alone, and a site's is that within a sphere whose radius is about 0.4 of its atom's shortest bond.", "The values with spin–orbit coupling rest on a further run, with no atom moved and the spins started along c. All the others leave it out."], "caution": "Some of these results are doubtful; see the notes after them.", "structure": {"origin_choice": 2, "cell": {"a": 4.165, "c": 6.6}, "sites": [["Ti", "2a", 0.75, 0.25, 0], ["Zn", "2c", 0.25, 0.25, 0.2889], ["Sb", "2c", 0.25, 0.25, 0.7012]], "relaxed_in": "r²SCAN", "starting_structure": "a guess, made by putting other elements into another crystal's structure, and relaxing or resizing it with learned potentials"}, "values": {"magnetic_order": "ferromagnetic", "kind_of_order_is_decided_in_this_method": false, "net_moment_μB_per_formula_unit": 0.33, "magnetisation_T": 0.067, "site_moments_μB": {"Ti": 0.27}, "spin_polarisation_at_fermi_level_percent": -41, "with_spin_orbit": {"sizes_of_spin_moments_μB": {"Ti": 0.24}, "net_spin_moment_μB_per_formula_unit": 0.3}, "without_it_on_the_same_k_points": {"sizes_of_spin_moments_μB": {"Ti": 0.24}, "net_spin_moment_μB_per_formula_unit": 0.3}, "list_of_orders": [{"order": "parallel spins", "energy_meV_per_magnetic_atom": 0}, {"order": "spins opposed in half of the Ti–Ti pairs at 2.95 Å, half at 4.17 Å and 2/5 at 6.59 Å", "energy_meV_per_magnetic_atom": 2.4}, {"order": "spins opposed in half of the Ti–Ti pairs at 2.95 Å, all at 4.17 Å and 2/5 at 6.59 Å", "energy_meV_per_magnetic_atom": 4.4}, {"order": "spins opposed in half of the Ti–Ti pairs at 2.95 Å, all at 4.17 Å and 3/5 at 6.59 Å", "energy_meV_per_magnetic_atom": 5.9}]}, "ground_state": {"method": "r²SCAN", "program": "dft", "energy_above_hull_meV_per_atom": 0}, "notes_on_the_results": {"notes": ["By their coarse meshes of k-points, the list's energies can be several meV off.", "The polarisation is averaged over about 0.1 eV, and is negative since it favours the minority spin.", "The magnetic order is undecided, since the lowest states are too close to rank with confidence. One of them has opposed spins and no net moment, and the values are for another. DFT often gives a metal weak moments that the real one lacks, so this one's may not be real.", "This is the lowest state found from nine collinear starts. The list's distances and energies, per Ti, are from rougher runs with fewer k-points, on the structure relaxed from parallel spins. With the two compared states relaxed and with the full k-points, the best other state of short period (spins opposed in half of the pairs at 2.95 Å, all at 4.17 Å and 2/5 at 6.59 Å) lies 2.4 meV per Ti higher. An order that turns over less often, as with two layers up and two down, or unevenly, as with one spin in four, lies closer to parallel spins, at +0.9 meV per Ti with the full k-points, but isn't counted as the best other state. The list leaves out further states, from +7.9 up."]}}